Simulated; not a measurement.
{"title": "Diffusion of S through Ni₂Si, as an interstitial", "series": ["Light impurities in Ni₂Si, between the sites", "S in silicides, between the sites"], "method": "Plane-wave PAW DFT in VASP 6.6.1, in a neutral periodic cell of the ideal crystal, of fixed size, with no spin–orbit coupling. The supercells have no spin, though PBEsol tested the guest's main structures for a moment. The learned potentials PET-OMat-S 1.0 and PET-MAD-S 1.6 proposed structures and shaped the optimiser's steps, and give none of the values. r²SCAN relaxed them with quicker settings: a coarse 2×2×2 k-mesh, a smearing of 0.2 eV, a cutoff of 400 eV, and softer PAW datasets, some with fewer semicore shells. Those also gave the guest's force constants, by central differences with the host held still. Its final energies are single points at 500 eV, with the recommended or harder datasets, on a 6×6×5 mesh in the coarse mesh's density (Harris's energy), extrapolated from a smearing of 0.1 eV to none. For those each structure was given any symmetry that it had within 0.1 Å, and stretched to those datasets' lattice, which was relaxed at 800 eV. r²SCAN+rVV10, PBEsol and RPBE gave single points at those structures on the coarse mesh, stretched to each one's own lattice (for r²SCAN+rVV10 only to first order, by the pressure), and take r²SCAN's correction for the mesh and its force constants. Each relaxed its own gases and elements.", "search": "Between them the potentials found 27 forms and tried 150 paths. r²SCAN's runs on those that could matter numbered 126 for single points, 5 for relaxations and 13 for searches for saddles. Each new saddle that converged was followed down to its ends. Twenty random cases were searched again, harder and from another seed but with the same potentials. They gave no path that was over 0.02 eV (1%) lower. The guest may push out a host atom that stays near, but the crystal has no other defect. In a real film, grain boundaries are often much faster than the lattice.", "definitions": "A migration barrier is the highest saddle of the lowest path found on which the guest can travel without end in those directions, over its lowest form. Directions are on the conventional cell's three axes. The diffusivity is a lone interstitial's, from harmonic transition-state theory for each hop found, summed over the crystal's network of them. It counts only the guest's own vibrations, and leaves out the host's, tunnelling, recrossing, expansion, melting and changes of phase. The theory fails where a barrier is under a few kT, and an error of 0.1 eV is 0.75 decades at 400 °C. The activation energy and D₀ are those of the tangent to ln D against 1/kT. The permeability is the interstitials' steady flux times a film's thickness, with 1 bar of each named gas on one side and no guest on the other. It assumes a dilute solution, surfaces in equilibrium with the gases, and that no compound of the guest forms, so under a reactive gas it's only a coefficient, to be scaled down to the guest's real activity. A relaxation volume is the defect's swelling of the crystal at a fixed shape: the rise in the cell's pressure times its volume, over the bulk modulus for an even scaling of the perfect crystal. A free crystal's can differ much where the crystal is anisotropic or its atoms shift under pressure, and a small one even in sign. The strain energy is roughly what the even swelling would release, and hasn't been taken off.", "known_errors": "We found no sound measurement for this sort of guest and host, so these values are unchecked. In tests, a still finer mesh moved barriers by up to 0.04 eV (3%) in eight cases, harder datasets at 600 eV by up to 0.01 eV (1%) in six, and a self-consistent density by as much in five. The fine mesh's own correction can be 0.2 eV (about 10%), so the path that the coarse one chose may not be quite the lowest. The cell's size wasn't tested. Relaxation volumes come from the coarse mesh, and were up to 12% off for five interstitials, and probably about 20% for copper's vacancy, though one doubtful test gave 50%. A hop that seemed to lie well under the highest had only one single point, which can miss its top.", "doubts": ["Some of these results are doubtful; see the notes after them."], "host": {"name": "Ni₂Si", "structure": "Co₂Si type", "space_group": "Pnma (62)", "r²SCAN lattice constants, Å": [4.942, 3.697, 7.008], "r²SCAN bulk modulus, under a uniform stretch with no relaxation, GPa": 226, "supercell": "96 sites, about 10 Å or more from their images", "formation energy, eV per atom": {"r²SCAN": -0.54, "r²SCAN+rVV10": -0.55, "PBEsol": -0.63, "RPBE": -0.52}, "r²SCAN mean Bader charges, e": {"Ni": -0.29, "Si": 0.57}}, "traps": "In r²SCAN, the Ni vacancy binds this guest by 2.40 eV. That vacancy isn't a plain one: with the guest a host atom takes another element's site. In r²SCAN, the Si vacancy binds this guest by 4.64 eV. With vacancies in equilibrium, r²SCAN has at most about 10^-19 of the guests as interstitials at 400 °C. So a measured diffusivity would be that much lower, unless the guest moves faster with vacancies, which wasn't calculated. Such traps lower the effective diffusivity, but not the steady permeation by interstitials.", "values": {"migration barrier along [0 1 0], eV": {"static": {"r²SCAN": 0.17, "r²SCAN+rVV10": 0.16, "PBEsol": 0.17, "RPBE": 0.14}, "with zero-point energies": {"r²SCAN": 0.16, "r²SCAN+rVV10": 0.15, "PBEsol": 0.16, "RPBE": 0.13}}, "migration barrier within the (0 0 1) plane, eV": {"note": "In PBEsol and RPBE this barrier is an estimate, as the highest hop there has no final energy. That hop keeps its height, with the quicker settings, relative to the nearest saddle in energy that has one.", "static": {"r²SCAN": 0.47, "r²SCAN+rVV10": 0.5, "PBEsol": 0.5, "RPBE": 0.42}, "with zero-point energies": {"r²SCAN": 0.46, "r²SCAN+rVV10": 0.49, "PBEsol": 0.48, "RPBE": 0.41}}, "migration barrier in all three dimensions, eV": {"static": {"r²SCAN": 0.57, "r²SCAN+rVV10": 0.58, "PBEsol": 0.52, "RPBE": 0.48}, "with zero-point energies": {"r²SCAN": 0.56, "r²SCAN+rVV10": 0.57, "PBEsol": 0.51, "RPBE": 0.47}}, "agreement": "r²SCAN, r²SCAN+rVV10, PBEsol and RPBE put the lowest static barrier from 0.14 to 0.17 eV, a spread of 18% of r²SCAN's value.", "diffusivity in the fastest direction": {"direction, in r²SCAN at 400 °C": "along [0 1 0]", "log₁₀ D, with D in m²/s": {"100 °C": {"r²SCAN": -9.0, "r²SCAN+rVV10": -8.9, "PBEsol": -9.2, "RPBE": -8.6}, "400 °C": {"r²SCAN": -8.1, "r²SCAN+rVV10": -8.0, "PBEsol": -8.3, "RPBE": -7.8}, "800 °C": {"r²SCAN": -7.7, "r²SCAN+rVV10": -7.7, "PBEsol": -7.9, "RPBE": -7.5}}, "activation energy at 400 °C, eV": {"r²SCAN": 0.14, "r²SCAN+rVV10": 0.13, "PBEsol": 0.16, "RPBE": 0.12}, "log₁₀ D₀ at 400 °C, with D₀ in m²/s": {"r²SCAN": -7.0, "r²SCAN+rVV10": -7.0, "PBEsol": -7.1, "RPBE": -6.9}}, "diffusivity in the slowest direction": {"direction, in r²SCAN at 400 °C": "along [0 0 1]", "log₁₀ D, with D in m²/s": {"100 °C": {"r²SCAN": -14.3, "r²SCAN+rVV10": -14.5, "PBEsol": -14.0, "RPBE": -13.1}, "400 °C": {"r²SCAN": -11.0, "r²SCAN+rVV10": -11.2, "PBEsol": -11.0, "RPBE": -10.4}, "800 °C": {"r²SCAN": -9.6, "r²SCAN+rVV10": -9.7, "PBEsol": -9.6, "RPBE": -9.2}}, "activation energy at 400 °C, eV": {"r²SCAN": 0.52, "r²SCAN+rVV10": 0.54, "PBEsol": 0.5, "RPBE": 0.44}, "log₁₀ D₀ at 400 °C, with D₀ in m²/s": {"r²SCAN": -7.1, "r²SCAN+rVV10": -7.1, "PBEsol": -7.3, "RPBE": -7.1}}, "log₁₀ of the permeability in the fastest direction, in atoms m⁻¹ s⁻¹": {"under S₂": {"100 °C": {"r²SCAN": -37.8, "r²SCAN+rVV10": -36.2, "PBEsol": -31.7, "RPBE": -34.5}, "400 °C": {"r²SCAN": -13.5, "r²SCAN+rVV10": -12.6, "PBEsol": -10.1, "RPBE": -11.6}, "800 °C": {"r²SCAN": -2.1, "r²SCAN+rVV10": -1.6, "PBEsol": 0.0, "RPBE": -1.0}}, "under H₂S and H₂": {"100 °C": {"r²SCAN": -45.7, "r²SCAN+rVV10": -44.1, "PBEsol": -41.7, "RPBE": -41.8}, "400 °C": {"r²SCAN": -16.8, "r²SCAN+rVV10": -15.9, "PBEsol": -14.6, "RPBE": -14.7}, "800 °C": {"r²SCAN": -3.3, "r²SCAN+rVV10": -2.7, "PBEsol": -1.9, "RPBE": -2.0}}}}, "the lowest form, in r²SCAN": {"form": "The guest lies 1.6 Å from the nearest site, which is one of Si.", "guest's nearest atoms' distances, Å": {"Ni": [2.09, 2.09, 2.15, 2.15], "Si": [2.14, 2.14]}, "guest's Bader charge, e": -1.21, "guest's Bader volume, Å³": 13.8, "quanta of the guest's vibrations, meV": [34, 45, 52], "relaxation volume, Å³": 20.8, "strain energy of the fixed cell, eV": 0.3, "atoms around the guest (x y z from it, Å)": "Ni -0.19 -1.09 1.78; Ni 0.19 1.09 -1.78; Si -1.47 -1.07 -1.12; Si 1.47 1.07 1.12; Ni -1.87 0.97 0.42; Ni 1.87 -0.97 -0.42; Si -1.09 2.77 -0.83; Si 1.09 -2.77 0.83; Ni -0.21 2.75 1.42; Ni 0.21 -2.75 -1.42; Si -1.45 0.92 2.72; Si 1.45 -0.92 -2.72; Ni -1.65 -2.76 0.41; Ni 1.65 2.76 -0.41; Ni -2.29 0.90 -2.14; Ni 2.29 -0.90 2.14; Ni -0.81 -0.94 -3.19; Ni 0.81 0.94 3.19"}, "the highest saddle for travel along [0 1 0], in r²SCAN": {"on a hop in which": "the guest moves 1.85 Å", "form": "The guest lies 1.25 Å from the nearest site, which is one of Si. Site with no atom of its own within 0.7 Å: Si (1.2 Å from the guest). An atom of Si (2.1 Å from the guest) lies off the sites, or shares one.", "guest's nearest atoms' distances, Å": {"Ni": [2.01, 2.08, 2.3, 2.3, 2.5, 2.5], "Si": [2.06, 2.48, 2.48]}, "guest's Bader charge, e": -1.22, "guest's Bader volume, Å³": 13.4, "quanta of the guest's vibrations across the path, meV": [50, 61], "relaxation volume, Å³": 19.5, "strain energy of the fixed cell, eV": 0.26, "atoms around the guest (x y z from it, Å)": "Ni 0.19 0.00 -2.00; Si 1.65 0.00 1.23; Ni -2.03 0.00 0.43; Ni -0.24 1.85 1.36; Ni -0.24 -1.85 1.36; Si -1.28 1.87 -1.00; Si -1.28 -1.87 -1.00; Ni 1.72 1.76 -0.45; Ni 1.72 -1.76 -0.45; Si -1.54 0.00 2.69; Ni -2.29 0.00 -2.18; Ni 0.73 0.00 3.17; Ni 2.71 0.00 -2.16"}, "the highest saddle for travel within the (0 0 1) plane, in r²SCAN": {"on a hop in which": "the guest moves 1.26 Å and an atom of Si moves 1.01 Å", "form": "The guest lies 1.09 Å from the nearest site, which is one of Si. Site with no atom of its own within 0.7 Å: Si (1.1 Å from the guest). An atom of Si (2.0 Å from the guest) lies off the sites, or shares one.", "guest's nearest atoms' distances, Å": {"Ni": [2.01, 2.03, 2.15, 2.39], "Si": [2.05, 2.59]}, "guest's Bader charge, e": -0.99, "guest's Bader volume, Å³": 13.5, "quanta of the guest's vibrations across the path, meV": [57, 58], "relaxation volume, Å³": 23.2, "strain energy of the fixed cell, eV": 0.37, "atoms around the guest (x y z from it, Å)": "Ni -1.13 -1.64 -0.30; Ni 0.26 0.84 1.83; Si 0.47 1.21 -1.58; Ni 1.65 -1.16 0.74; Ni 0.98 -1.11 -1.88; Si -2.15 0.76 1.22; Ni -2.30 0.68 -1.13; Ni -0.84 2.68 -0.19; Ni 2.72 0.80 -1.07; Ni -1.62 -1.14 2.37; Ni 1.58 2.65 0.54; Si 2.81 0.77 1.24; Si 0.55 -3.05 -0.68; Si 0.61 -1.11 2.91; Si -1.88 -1.20 -2.44; Ni 0.06 -2.95 1.57; Ni -0.67 0.57 -3.26"}, "the highest saddle for travel in all three dimensions, in r²SCAN": {"on a hop in which": "the guest moves 2.23 Å and an atom of Si moves 1.1 Å", "form": "The guest lies 1.32 Å from the nearest site, which is one of Ni. Site with no atom of its own within 0.7 Å: Ni (1.3 Å from the guest). An atom of Ni (2.0 Å from the guest) lies off the sites, or shares one.", "guest's nearest atoms' distances, Å": {"Ni": [2.01, 2.02, 2.04, 2.56, 2.57], "Si": [2.12, 2.59]}, "guest's Bader charge, e": -0.91, "guest's Bader volume, Å³": 13.1, "quanta of the guest's vibrations across the path, meV": [52, 59], "relaxation volume, Å³": 22.8, "strain energy of the fixed cell, eV": 0.36, "atoms around the guest (x y z from it, Å)": "Ni 1.26 1.30 -0.86; Ni -1.80 0.91 0.05; Ni 0.20 -1.40 1.47; Si -0.20 -1.49 -1.49; Ni 1.67 0.66 1.82; Ni -0.86 0.61 -2.35; Si -0.60 0.61 2.44; Ni -0.02 2.49 1.06; Si 2.40 -1.29 0.72; Si -0.52 2.62 -1.20; Si -2.72 -1.17 0.75; Ni 2.39 -1.18 -1.61; Ni -2.52 -1.20 -1.54; Ni -1.40 -3.01 0.12; Ni 1.03 -3.12 -0.54"}, "path": {"about": "These hops can be repeated without end, with any steps between forms that differ by under 0.35 Å, which are taken to have no barrier and aren't listed. Energies here are r²SCAN's with the quicker settings, which can be 0.1 eV or more off, over form A, which is the lowest. A form with no energy wasn't fully relaxed in DFT, and its shape may be a learned potential's.", "forms": {"A": {"energy, eV": 0.0, "form": "The guest lies 1.6 Å from the nearest site, which is one of Si.", "guest's nearest atoms' distances, Å": {"Ni": [2.09, 2.09, 2.15, 2.15], "Si": [2.14, 2.14]}}}, "hops": [{"from": "A", "to": "A", "in which": "the guest moves 1.85 Å", "top, eV": 0.15}]}, "notes_on_the_results": {"doubts": ["The fixed cell holds 0.30 eV of strain with the lowest interstitial, and in a larger one its energy would probably be lower by half of that or more.", "The fixed cell holds 0.26 eV of strain with the highest saddle, and in a larger one its energy would probably be lower by half of that or more.", "The fixed cell holds 0.37 eV of strain with the highest saddle of a further direction, and in a larger one its energy would probably be lower by half of that or more.", "The fixed cell holds 0.36 eV of strain with the highest saddle of a further direction, and in a larger one its energy would probably be lower by half of that or more.", "A hop for a further direction lies only a little under the highest by a single point, and its saddle wasn't converged, so that barrier might be higher."]}, "run_times": ["a perfect crystal, relaxed in r²SCAN in VASP, 4 runs (1 to 12 atoms): 64 to 1,853 s each on 32 vCPUs (AMD EPYC, Intel Xeon).", "a perfect crystal, relaxed in PBEsol in VASP, 3 runs (1 to 12 atoms): 35 to 659 s each on 32 vCPUs (AMD EPYC, Intel Xeon).", "a perfect crystal, relaxed in RPBE in VASP, 3 runs (1 to 12 atoms): 33 to 1,436 s each on 32 vCPUs (AMD EPYC, Intel Xeon).", "a perfect crystal, relaxed in r²SCAN+rVV10 in VASP, 3 runs (1 to 12 atoms): 77 to 718 s each on 32 vCPUs (AMD EPYC, Intel Xeon).", "a reference gas, relaxed in r²SCAN in VASP, with its vibrations, 3 runs (2 to 3 atoms): 197 to 384 s each on 16 vCPUs (AMD EPYC).", "a reference gas, relaxed in PBEsol in VASP, with its vibrations, 3 runs (2 to 3 atoms): 159 to 232 s each on 16 vCPUs (AMD EPYC).", "a reference gas, relaxed in RPBE in VASP, with its vibrations, 3 runs (2 to 3 atoms): 90 to 222 s each on 16 vCPUs (AMD EPYC, Intel Xeon).", "a reference gas, relaxed in r²SCAN+rVV10 in VASP, with its vibrations, 3 runs (2 to 3 atoms): 550 to 1,131 s each on 16 vCPUs (AMD EPYC, Intel Xeon).", "single points in r²SCAN and r²SCAN+rVV10 in VASP, with Bader charges by critic2, and r²SCAN's levels on the fine mesh, 10 runs (96 to 97 atoms): 3,126 to 9,670 s each on 32 vCPUs (AMD EPYC, Intel Xeon).", "a PBEsol single point in VASP, on the coarse mesh, 10 runs (96 to 97 atoms): 372 to 742 s each on 16 vCPUs (AMD EPYC, Intel Xeon).", "a RPBE single point in VASP, on the coarse mesh, 10 runs (96 to 97 atoms): 372 to 745 s each on 16 vCPUs (AMD EPYC, Intel Xeon).", "a search for forms and paths with the learned potential PET-OMat-S 1.0, which only proposes structures (97 atoms): 820 s on 8 vCPUs (AMD EPYC).", "a search for forms and paths with the learned potential PET-MAD-S 1.6, which only proposes structures (97 atoms): 1,048 s on 8 vCPUs (Intel Xeon).", "the choice of the next runs, with any further paths from the learned potential PET-OMat-S 1.0, 21 runs: 2 to 171 s each on 4 vCPUs (AMD EPYC).", "a r²SCAN single point in VASP, to screen a proposed structure, 126 runs (97 atoms): 343 to 1,978 s each on 16 vCPUs (AMD EPYC, Intel Xeon).", "a r²SCAN relaxation in VASP, with the guest's force constants, 5 runs (97 atoms): 1,613 to 2,585 s each on 32 vCPUs (AMD EPYC).", "a r²SCAN search for a saddle in VASP, with the guest's force constants and a descent to its ends, 10 runs (97 atoms): 1,726 to 12,428 s each on 32 vCPUs (AMD EPYC, Intel Xeon).", "a r²SCAN search for a saddle in VASP, from an elastic band, with the guest's force constants and a descent to its ends, 3 runs (97 atoms): 5,199 to 17,917 s each on 32 vCPUs (AMD EPYC).", "PBEsol single points in VASP, with and without spin, 2 runs (97 atoms): 913 to 1,314 s each on 16 vCPUs (AMD EPYC)."]}